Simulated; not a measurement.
{"property": "local vibrational modes of a defect", "host": "silicon", "formula": "Si", "defect": "Sb on a site of Si paired with an interstitial C", "symbol": "Sb_Si–C_i", "charge": "0", "space_group_of_the_host": "Fd-3m", "series": ["Local modes of an interstitial C paired with another defect, in silicon", "Local modes of Sb_Si–C_i in silicon, by charge", "Local modes of Sb_Si–C_i(0) across hosts"], "method": "Every value is calculated by DFT, and not measured, in the plane-wave PAW program VASP 6.6.1, and is in the meta-GGA r²SCAN unless it's under another method's name. The cell has 216 sites, on the lattice of r²SCAN in our DFT code, with one mean-value k-point, a cutoff of 500 eV and the PAW files C_GW_new, Sb_GW and Si. Each run began with a rough one in PBEsol. The form and spin that it starts from were the lowest at this charge in HSE06, in a search of many sites, shapes and spins in our DFT code, on an earlier build, in which this charge is stable for some Fermi levels. That leaves out states whose carrier spreads into the host's bands. Such a search misses a lower form in about 4% of cases. r²SCAN relaxed that start, and moved the light atom (C#1) by ±0.02 Å along three axes. The other force constants began as the perfect supercell's in r²SCAN, with guessed springs for new bonds. Those that a local mode needs were then calculated, by further moves along it, until at least 95% of it lay along calculated moves. That analysis is by our own code. To compare methods, r²SCAN, the screened hybrid HSE06 and the GGAs PBEsol and RPBE were each set to relax the defect in a cell of 64 sites with one k-point, and to move it there along the highest of those modes, up to three (only the highest of a degenerate set), allowing for a small change in their shape. All keep that one lattice. Each method's own would change its values. There is no dispersion term, spin–orbit coupling, temperature or zero-point expansion of the lattice.", "lab_check": "For modes of heavier atoms, r²SCAN passed a check against 45 measured lines in semiconductors, with none in an oxide. It found no mode for one. Its harmonic values of the rest were 2.0% off on average and 9% at worst, and its changes between defects in one host were 8% off, with the right sign in 269 of the 270 that were over 3%. HSE06 was about 2% off, and PBEsol and RPBE 3 to 4% too low. Over both H and heavier atoms, 45 isotope shifts were 4.6% off. Most of the measured lines were read in abstracts, reviews and tables, and no mode in a gap of the host's bands was among them.", "known_error": "In four defects in silicon, a 2×2×2 k-mesh changed the local modes in this cell by at most 1.3%. But it changed the two of H beside Pt by 6% and 25%, and H beside Ag didn't converge on it, so a defect with a deep level and a soft bond can be much further off. Harder PAW files at 950 eV changed 115 defects' modes by 0.5% on average and 7% at most. Moving every atom changed three defects' by at most 0.2%. A mode near a band's edge can count as local in one cell and not in another, and one can be missed if it's weakly localised, above all in a gap, or if it lies mostly on a displaced neighbour. Under 1,000 cm⁻¹ HSE06's values, which come from its forces, are now and then rough. ", "definitions": "A local mode here lies outside the perfect crystal's phonon bands (over 1% above their top, or in a gap and 2.5% clear of them), and has at least 30% of its kinetic energy on the light atoms and their neighbours. The defect's other atoms may have modes of their own, which are given apart, and only where they were calculated and lie over 2% above the bands. The point group is that of the atoms within about 3 Å of the defect, to 0.05 Å. Modes that it makes degenerate are given as one, at their mean, since the cell's shape and its k-points can split them, and can lower the point group too. Wavenumbers are harmonic unless they're called anharmonic, and are for each element's commonest isotope. Whether a mode shows in infrared absorption or Raman scattering isn't calculated. A light atom's force constants and own wavenumbers are with every other atom held, along its three principal axes, and aren't lines of a spectrum. Its quartiles are those of the wavenumbers among which its kinetic energy along that axis is shared once all atoms move. Inside the host's bands these are rough, since they rest mostly on the perfect crystal's force constants, and are no sharp lines. A small v is a vacancy.", "structure_in_r²SCAN": {"shape": "One C lies between the sites, with 3 Si at 1.77 to 1.80 Å. One Sb lies 0.32 Å from a 4-fold site of Si, with 5 Si at 2.58 to 3.29 Å. Those two atoms are 3.78 Å apart. Of the host's other atoms, these have drawn apart: Si–Si from 2.36 to 3.08 Å.", "point_group": "Cs", "atoms_Å": {"C#1": "0.000 0.000 0.000", "Si#2": "0.290 -0.287 1.719", "Si#3": "1.149 -1.135 -0.720", "Si#4": "-1.217 1.225 -0.499", "Sb#5": "2.566 -2.568 1.040"}, "largest_force_left_eV/Å": 0.009}, "electrons_in_r²SCAN": {"net_spin_μB": 1, "moments_in_the_atoms'_spheres_μB": {"Si#2": 0.15}, "least_gap_within_one_spin_at_the_k_point_eV": 0.62, "energies_of_other_net_spins_above_it_unrelaxed_with_64_sites_and_one_k_point_eV": {"3 μB": 0.73}}, "top_of_the_host's_phonon_bands_in_r²SCAN": "519 cm⁻¹, from the force constants of a perfect cell of 216 sites.", "local_modes": [{"r²SCAN_wavenumber_cm⁻¹": 1018, "degeneracy": 1, "lies": "96% above the host's phonon bands", "shares_of_its_kinetic_energy": {"C#1": 0.82, "Si#3": 0.08, "Si#4": 0.08, "Si#2": 0.02}, "moves_for_a_longest_of_1": {"C#1": "0.69 -0.69 0.20", "Si#2": "-0.02 0.02 -0.11", "Si#3": "-0.13 0.13 0.09", "Si#4": "-0.14 0.14 -0.06"}, "changes_of_bonds_with_those_moves": {"C#1–Si#2": -0.54, "C#1–Si#3": -1.01, "C#1–Si#4": 1.2}, "direction_of_C#1's_move": "12° from a ⟨110⟩ direction", "isotopes_in_r²SCAN": [{"change": "¹³C in place of ¹²C at C#1", "wavenumber_cm⁻¹": 985, "shift_cm⁻¹": -32.6}], "by_method_with_64_sites_and_one_k_point_cm⁻¹": {"r²SCAN": 1045, "HSE06": 1050, "PBEsol": 1023, "RPBE": 1029}, "methods'_range_as_%_of_their_mean": 2.6}, {"r²SCAN_wavenumber_cm⁻¹": 887, "degeneracy": 1, "lies": "71% above the host's phonon bands", "motion": "It mainly stretches Si#2–C#1.", "shares_of_its_kinetic_energy": {"C#1": 0.75, "Si#2": 0.19, "Si#3": 0.06}, "moves_for_a_longest_of_1": {"C#1": "0.15 -0.14 -0.98", "Si#2": "0.04 -0.04 0.32", "Si#3": "-0.11 0.11 0.09"}, "changes_of_bonds_with_those_moves": {"C#1–Si#2": 1.23, "C#1–Si#3": -0.77}, "direction_of_C#1's_move": "12° from a ⟨100⟩ direction", "isotopes_in_r²SCAN": [{"change": "¹³C in place of ¹²C at C#1", "wavenumber_cm⁻¹": 861, "shift_cm⁻¹": -26.0}, {"change": "³⁰Si in place of ²⁸Si at Si#2", "wavenumber_cm⁻¹": 882, "shift_cm⁻¹": -5.6}], "by_method_with_64_sites_and_one_k_point_cm⁻¹": {"r²SCAN": 881, "HSE06": 891, "PBEsol": 848, "RPBE": 849}, "methods'_range_as_%_of_their_mean": 4.9}, {"r²SCAN_wavenumber_cm⁻¹": 531, "degeneracy": 1, "lies": "2% above the host's phonon bands", "motion": "It's mostly a motion of other atoms, with under a tenth of its kinetic energy on C#1.", "shares_of_its_kinetic_energy": {"Si#4": 0.33, "Si#3": 0.27, "Si#2": 0.15}, "moves_for_a_longest_of_1": {"C#1": "0.07 -0.09 0.13", "Si#2": "0.04 -0.06 0.67", "Si#3": "0.53 -0.54 -0.51", "Si#4": "-0.70 0.67 -0.27"}, "changes_of_bonds_with_those_moves": {"C#1–Si#2": 0.52, "C#1–Si#3": 0.85, "C#1–Si#4": 1.14}, "by_method_with_64_sites_and_one_k_point_cm⁻¹": {"r²SCAN": 541, "HSE06": 548, "PBEsol": 526, "RPBE": 530}, "methods'_range_as_%_of_their_mean": 4.0}], "light_atoms_in_r²SCAN": [{"atom": "C#1", "neighbours_Å": {"Si#2": 1.767, "Si#3": 1.769, "Si#4": 1.798}, "principal_axes": [{"axis": "-0.69 0.69 -0.19", "force_constant_eV/Å²": 37.9, "own_wavenumber_cm⁻¹": 926, "quartiles_cm⁻¹": [1020, 1020, 1020]}, {"axis": "0.14 -0.13 -0.98", "force_constant_eV/Å²": 26.8, "own_wavenumber_cm⁻¹": 779, "quartiles_cm⁻¹": [890, 890, 890]}, {"axis": "0.71 0.71 0.01", "force_constant_eV/Å²": 1.85, "own_wavenumber_cm⁻¹": 205, "quartiles_cm⁻¹": [130, 210, 240]}]}], "bonds_by_method_with_64_sites_and_one_k_point_Å": {"mean from C#1 to Si#2, Si#3 and Si#4": {"r²SCAN": 1.772, "HSE06": 1.77, "PBEsol": 1.783, "RPBE": 1.784}}, "host_crystal": {"primitive_cell_Å": ["0.0000 2.7221 -2.7221", "-2.7221 -2.7221 0.0000", "0.0000 2.7221 2.7221"], "supercell_matrices": {"216 sites": [[-3, -6, -3], [-3, 0, 3], [-3, 0, -3]], "64 sites": [[-2, -4, -2], [-2, 0, 2], [-2, 0, -2]]}}, "run_times": ["r²SCAN relaxation, force constants and local modes, in VASP, in the main cell (217 atoms): 8,615 s on 32 vCPUs (Intel Xeon).", "r²SCAN relaxation and displacements, in VASP, in the small cell (65 atoms): 660 s on 16 vCPUs (AMD EPYC).", "HSE06 relaxation and displacements, in VASP, in the small cell (65 atoms): 1,308 s on 32 vCPUs (AMD EPYC).", "PBEsol relaxation and displacements, in VASP, in the small cell (65 atoms): 304 s on 16 vCPUs (AMD EPYC).", "RPBE relaxation and displacements, in VASP, in the small cell (65 atoms): 352 s on 16 vCPUs (AMD EPYC).", "r²SCAN single point at another spin, in VASP, in the small cell (65 atoms): 64 s on 16 vCPUs (AMD EPYC)."]}